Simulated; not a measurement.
{"series": "Competing phases: a (100) superlattice of rutile TiO₂ and another oxide, with 2 and 1 planes of cations in turn, stress-free", "what_changes": "that oxide", "about": "These values are gathered from the members' own records, and the series may have further members that aren't given here. A pair of members is compared in the methods that have both. The methods disagree on it if two put it in opposite orders, each by more than any stated margin, and it's otherwise too close to tell if one is within that margin. Signs are counted likewise. A percentage is null where the mean size is within the margin. Agreement between methods doesn't show that they're right.", "quantities": [{"quantity": "its energy over the compounds into which it could split, in meV per formula unit", "methods_and_checks": ["DFT in VASP at 0 K, in small ordered cells, from structures that the learned potential PET-MAD proposed. Each functional has its own relaxations, but for HSE06, which is on the r²SCAN+rVV10 structures. For such cells it has no check against measurements."], "members": [{"member": "GeO₂", "r²SCAN+rVV10": 9.1, "PBEsol": -1.8, "LDA": 0.2, "HSE06": 12.9}, {"member": "SnO₂", "r²SCAN+rVV10": 54.1, "PBEsol": 54.9, "LDA": 60.1, "HSE06": 53.6}], "agreement": {"margin": 1.5, "all methods": {"on_each_member's_sign": {"agree": 1, "disagree": 1}, "on_each_pair's_order": {"agree": 1, "disagree": 0}}, "PBEsol against r²SCAN+rVV10": {"on_each_member's_sign": {"agree": 1, "disagree": 1}, "on_each_pair's_order": {"agree": 1, "disagree": 0}, "mean_difference": -5.05, "mean_absolute_difference_as_percent_of_the_mean_size": 18.5, "mean_absolute_difference_in_changes_between_members_as_percent_of_their_mean_size": 26.0}, "LDA against r²SCAN+rVV10": {"on_each_member's_sign": {"agree": 1, "disagree": 0, "too_close_to_tell": 1}, "on_each_pair's_order": {"agree": 1, "disagree": 0}, "mean_difference": -1.45, "mean_absolute_difference_as_percent_of_the_mean_size": 23.6, "mean_absolute_difference_in_changes_between_members_as_percent_of_their_mean_size": 33.1}, "HSE06 against r²SCAN+rVV10": {"on_each_member's_sign": {"agree": 2, "disagree": 0}, "on_each_pair's_order": {"agree": 1, "disagree": 0}, "mean_difference": 1.65, "mean_absolute_difference_as_percent_of_the_mean_size": 6.8, "mean_absolute_difference_in_changes_between_members_as_percent_of_their_mean_size": 9.6}}}]}